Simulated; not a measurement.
{"formula": "Ni6GeS2", "space_group": "I4mm", "property": "orbital make-up of the electronic states", "method": {"name": "r²SCAN, with Löwdin's projections of the states", "program": "our DFT code", "known_error": "In our tests on 61 crystals, our DFT code and VASP agreed within 0.05 eV on a centre and 1 point on a share nine times in ten, but another choice of orbitals often changes a share by 10 to 60% of itself, and typically moves a centre by 0.1 eV, or by 0.3 for an early metal's d and 0.7 for a metal's p."}, "notes": ["Our DFT code projects the states on free atoms' orbitals, made orthogonal by Löwdin's method, and our own script averages over energy, so counts and shares are approximate.", "A shell's centre is the mean energy of the middle 80% of its filled states, over all its element's atoms, and its marks are the means around their 10% and 90% points. Its count includes its share of the bonds, so a formally empty shell has one too.", "Energies are from the Fermi level, and states are counted down to −12 eV, or −17 for Ge 4s, Ge 4p and S 3p. A shell may have gaps between its marks, so its centre is a mean and needn't be a level. Weight in a distant band can pull a mark far out, and the centre too.", "Densities of states are of both spins, and are converged to about 5%, except beside narrow peaks and in dips. Those at the Fermi level are averaged over about 0.1 eV, so beside a steep edge they take in its tail.", "The rest of the states lies in shells that aren't named, such as most elements' outer s, or in no orbital, as between the atoms. Most metals' empty p shells aren't projected on, so their neighbours' counts and shares take in part of that weight."], "caution": "The crystal's structure or ground state is in some doubt; see the notes after the results.", "structure": {"cell": {"a": 3.517, "c": 17.839}, "sites": [["Ni", "2a", 0, 0, 0], ["Ni", "2a", 0, 0, 0.2916], ["Ni", "4b", 0, 0.5, 0.1002], ["Ni", "4b", 0, 0.5, 0.3988], ["Ge", "2a", 0, 0, 0.4981], ["S", "2a", 0, 0, 0.173], ["S", "2a", 0, 0, 0.8186]], "relaxed_in": "r²SCAN", "starting_structure": "a guess, made by putting other elements into a structure that a learned potential had relaxed, and scaling its cell"}, "values": {"filled_shells": {"Ni 3d": {"electrons_per_atom": 8.9, "centre_eV": -2.22, "lower_mark_eV": -4.5, "upper_mark_eV": -0.8}, "Ge 4s": {"electrons_per_atom": 1.5, "centre_eV": -10.36, "lower_mark_eV": -11.9, "upper_mark_eV": -4.6}, "Ge 4p": {"electrons_per_atom": 3.1, "centre_eV": -5.19, "lower_mark_eV": -7.6, "upper_mark_eV": -2.5}, "S 3p": {"electrons_per_atom": 4.6, "centre_eV": -5.7, "lower_mark_eV": -7.6, "upper_mark_eV": -1.9}}, "states_at_the_fermi_level_per_eV_per_atom": 0.49, "mean_states_per_eV_per_atom_in_ranges_from_the_fermi_level": {"−1.5 to 0 eV": 1.28, "−0.3 to 0 eV": 0.56, "0 to 0.3 eV": 0.68, "0 to 1.5 eV": 0.49}, "shares_at_the_fermi_level_percent": {"Ni 3d": 75, "S 3p": 15, "Ge 4p": 6, "the rest": 5}, "states_at_the_fermi_level_per_eV_per_atom_of_its_element": {"Ni 3d": 0.54, "Ge 4s": 0.012, "Ge 4p": 0.24, "S 3p": 0.32}}, "ground_state": {"method": "r²SCAN", "program": "our DFT code", "energy_above_hull_meV_per_atom": 42, "magnetic_order": "ferrimagnetic", "kind_of_order_is_decided_in_this_method": false}, "notes_on_the_results": {"notes": ["Within 1.5 eV of the Fermi level the density of states, per eV and atom and averaged over about 0.1 eV, is highest (2.33) at the lower end of that range. Within 1.5 eV of the Fermi level it is lowest (0.12) at the upper end of that range.", "The remaining notes are on the crystal's structure and ground state.", "The magnetic order is undecided, since the lowest states are too close to rank with confidence. DFT often gives a metal weak moments that the real one lacks, so this one's may not be real."]}, "run_times": {"this_property": ["Our DFT code, r²SCAN single point with density of states (18 atoms, 500 k-points, 3,610-point k-mesh for the density of states, spin-polarised): 19 min on 16 vCPUs (AMD EPYC)."]}}